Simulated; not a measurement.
{"film": "amorphous In–Zn oxide (In:Zn = 2:1)", "defect": "an added H₂ molecule", "series": "H₂ molecules in amorphous In–Zn oxide (In:Zn = 2:1), from site to site", "method": "Plane-wave PAW DFT in our DFT code, at the one k-point (¼, ¼, ¼) and at the film's own fixed lattice. r²SCAN found the structures, with the middle of a smooth cutoff at 330 eV in the searches and then at 540 eV. HSE06, DD-PBE0 and HISS are single points at those structures, at 510 eV. DD-PBE0 has 1/ε∞ = 0.246 of exact exchange, by the film's calculated ε∞, and HISS is a double range-separated hybrid. An even number of electrons was relaxed without spin, and then tested for a lower magnetic state in r²SCAN, but in the hybrids only at saddles with a narrow gap. \"HSE06, relaxed\" is no single point, but has each structure converged again in HSE06. At each charge DFT relaxed starting structures about the site, and for a full shell that stayed there a learned potential proposed more. The lowest form at the site was taken, which needn't be the lowest in the cell. Where hops were searched, it then settled, step by step, into any lower minimum that it reaches with its electrons kept, either over less than 0.2 eV or, if that minimum is no hop away, by a way no higher than its lowest hop. Values are for the settled form unless they say otherwise. Only intact H₂ was searched, and a split pair may lie lower. Its turning is treated as a harmonic vibration, which is crude in a wide void. A hop moves an O or H by over 1.5 Å to another site, or changes what an H is bonded to. It keeps any trapped electrons at every minimum and saddle on its way, and in r²SCAN has a barrier back of at least 0.15 eV. Its barrier is r²SCAN's highest saddle over the start, with no zero-point energy or correction for images. Where it has several, those within 0.1 eV of that one were tested too, and some lower ones, as where its prefactor is large. Its rate adds the waiting time over any of them that lengthens the wait by a quarter or more in some method. An untested one may still be the slowest. A rate is along that one way, and counts no time in any minimum but the start. A hop's end may fall further. A single hop may be undone, so these aren't the activation energies of diffusion. Climbing-image nudged elastic bands (NEBs) ran towards the likeliest neighbouring minima. A saddle was sought at each hump, and any that converged was relaxed down both sides, until saddles, or NEBs with no hump, joined the two ends, or a few rounds had run. The lowest hops found are given, with each sort of end in turn. Rates are from harmonic transition-state theory with quantum modes and no thermal expansion, times Skodje and Truhlar's tunnelling factor for a parabolic barrier. A prefactor is one saddle's rate divided by exp(−barrier/kT), so it includes the zero-point energy, which the barrier leaves out. Every method's rate has r²SCAN's prefactor, in which any other mode within 15 cm⁻¹ of zero counts as 15. The modes are the whole cell's, at the lower cutoff. Structures and charges are r²SCAN's. In, Ga and Zn count as bonded to O within 2.65, 2.35 and 2.5 Å, and to H within 2.45, 2.2 and 2.25. A bond to O is broken or made if it passes that by 0.15 Å on both sides. Coordinates are in Å from the O, the vacant site, the H or the middle of two H.", "film's_making": "The film is modelled by 8 cubic, periodic and stoichiometric cells of 168 atoms, with no surface and no hydrogen of their own. A learned potential cooled each from a melt, at 30 K/ps from 1,900 to 700 K, at no pressure. Most compositions were cooled more slowly, but those like this one then tend to crystallise. r²SCAN relaxed the cells to zero pressure, though a cube keeps a shear stress of about 1 GPa, and aged them: it put a vacancy (neutral, and +2) or a proton at each O, or a hydride beside each metal atom, relaxed, undid that and relaxed again, and kept any form that was over 0.04 eV lower with no O–O or metal–metal bond. A wider search can still find lower ones. A sputtered or ALD film isn't made so, and its structure may differ.", "known_errors": "At 34 sites r²SCAN's search was repeated with twice the effort and another seed. Of their 50 lowest barriers, 37 stayed within 0.05 eV. The rest moved by a median of 24%, and three several-fold, mostly as the defect began in another form. At the full cutoff and with opposite finite differences, 12 hops' r²SCAN prefactors moved by 0.08 of a decade (root mean square; 20%), but the harmonic approximation itself wasn't tested. Converged again in cells eight times as large, in r²SCAN at the lower cutoff, 61 barriers moved by 0.10 eV (root mean square; 12% of their mean), and most where the defect rearranges the film widely. Nine more had saddles whose filled level lay over r²SCAN's conduction edge or within 0.3 eV of it, and at least four of those ionised. Even with their electrons kept at the defect, the nine fell by 25% on average (17% in HSE06 at those structures), and two by over 75%. At the same structures, 31 r²SCAN barriers differed in VASP by 0.05 eV (root mean square; 6%). Against the RPA at the same structures, 36 barriers of defects with H were on average 12% lower in r²SCAN, and 7 to 8% in HSE06 and DD-PBE0, while HISS's scattered by 12%. For 24 of bare vacancies, the root mean square difference was 5% in HSE06 and DD-PBE0, 10% in r²SCAN and 14% in HISS.", "lab_check": "We found no measured barrier or rate that is known to be this defect's, so these values are unchecked. Models of films' anneals and transistors' drift that were built on like calculations have missed their tests against measurements.", "cell": {"atoms": "In48 Zn24 O96", "side_Å": 13.01, "film's_density_g/cm³": 6.48}, "site": "cell 7, site 121, an O that was chosen beside its cell's widest void", "charges": [{"charge": "0", "start": {"hydrogen_is": "H₂", "hydrogen": [{"nearest_O_Å": 2.081, "other_H_Å": 0.749, "Bader_charge_e": 0.02}, {"nearest_O_Å": 2.329, "other_H_Å": 0.749, "Bader_charge_e": -0.04}]}, "search": "33 relaxations at neighbouring places, 33 NEBs and 40 saddles", "ionising": "It can give electrons to the conduction band, as it becomes two hydroxyls. In r²SCAN the lowest such way found has its top 1.46 eV over the start. That is only an upper bound, and has no rate, since the band lies well over its true edge at this k-point.", "hops": [{"hop": "from H₂ to one H on metal and a hydroxyl", "saddles_on_the_way": 1, "H_moves_Å": [1.01, 2.32], "film's_change": {"furthest_move": "O by 0.96 Å", "move_over_0.5_Å": "4 O, 1 In and 2 Zn", "bonds_broken": "2 In–O and 2 Zn–O", "bonds_made": "3 In–O"}, "saddle": {"its_unstable_mode_moves_most": "H", "hydrogen": [{"nearest_O_Å": 2.293, "its_metals": "Zn at 1.77 Å (3 O), Zn at 2.13 Å (4 O)", "other_H_Å": 0.884, "Bader_charge_e": -0.35}, {"nearest_O_Å": 1.416, "next_O_Å": 2.44, "between_those_O_Å": 3.03, "nearest_O's_metals": "In at 2.09 Å (5 O), In at 2.19 Å (6 O), In at 2.22 Å (6 O)", "its_metals": "Zn at 2.25 Å (3 O)", "other_H_Å": 0.884, "Bader_charge_e": 0.35}], "imaginary_wavenumber_cm⁻¹": 419}, "end": {"hydrogen_is": "one H on metal and a hydroxyl", "hydrogen": [{"nearest_O_Å": 2.636, "its_metals": "Zn at 1.63 Å (3 O), Zn at 1.71 Å (4 O)", "other_H_Å": 2.507, "Bader_charge_e": -0.43}, {"nearest_O_Å": 0.977, "next_O_Å": 2.15, "between_those_O_Å": 3.02, "nearest_O's_metals": "In at 2.19 Å (5 O), In at 2.26 Å (6 O), In at 2.35 Å (6 O)", "other_H_Å": 2.507, "Bader_charge_e": 0.59}]}, "end_over_the_start_eV": {"r²SCAN": -0.36, "HSE06": -0.35, "DD-PBE0": -0.36, "HISS": -0.3, "HSE06, relaxed": -0.36}, "barrier_eV": {"r²SCAN": 0.44, "HSE06": 0.45, "DD-PBE0": 0.46, "HISS": 0.5, "HSE06, relaxed": 0.46}, "barrier's_range_across_methods": {"eV": 0.07, "percent_of_their_mean": 14}, "repeats": [{"method": "Exact exchange with RPA correlation in our DFT code, on r²SCAN's orbitals, with a screening cutoff of 200 eV and at the same k-point and structures. The program warns of so coarse a mesh, but in one InGaZnO₄ cell a 2×2×2 one moved a level and two barriers by under 0.01 eV (about 1% of a barrier).", "barrier_eV": 0.63}], "zero-point_change_eV": 0.01, "rates": {"100 °C": {"prefactor_THz": 0.68, "log10_of_the_rate_per_second": {"r²SCAN": 5.9, "HSE06": 5.7, "DD-PBE0": 5.7, "HISS": 5.0, "HSE06, relaxed": 5.7}, "range_in_decades": 0.9, "H's_rate_over_D's": 1.6}, "250 °C": {"prefactor_THz": 0.51, "log10_of_the_rate_per_second": {"r²SCAN": 7.5, "HSE06": 7.3, "DD-PBE0": 7.3, "HISS": 6.8, "HSE06, relaxed": 7.3}, "range_in_decades": 0.6, "H's_rate_over_D's": 1.6}, "400 °C": {"prefactor_THz": 0.4, "log10_of_the_rate_per_second": {"r²SCAN": 8.3, "HSE06": 8.2, "DD-PBE0": 8.2, "HISS": 7.8, "HSE06, relaxed": 8.2}, "range_in_decades": 0.5, "H's_rate_over_D's": 1.6}}}, {"hop": "from H₂ to one H on metal and a hydroxyl", "saddles_on_the_way": 3, "H_moves_Å": [2.11, 1.37], "film's_change": {"furthest_move": "Zn by 2.18 Å", "move_over_0.5_Å": "1 Zn, 1 In and 4 O", "bonds_broken": "2 In–O and 3 Zn–O", "bonds_made": "3 In–O and 2 Zn–O"}, "saddle": {"its_unstable_mode_moves_most": "H", "hydrogen": [{"nearest_O_Å": 1.228, "next_O_Å": 2.84, "between_those_O_Å": 3.22, "nearest_O's_metals": "Zn at 2.01 Å (4 O), In at 2.11 Å (5 O), In at 2.18 Å (5 O)", "other_H_Å": 0.974, "Bader_charge_e": 0.4}, {"nearest_O_Å": 2.188, "its_metals": "Zn at 1.74 Å (4 O)", "other_H_Å": 0.974, "Bader_charge_e": -0.39}], "imaginary_wavenumber_cm⁻¹": 640}, "end": {"hydrogen_is": "one H on metal and a hydroxyl", "hydrogen": [{"nearest_O_Å": 0.979, "next_O_Å": 2.01, "between_those_O_Å": 2.96, "nearest_O's_metals": "In at 2.09 Å (5 O), In at 2.19 Å (5 O)", "other_H_Å": 2.175, "Bader_charge_e": 0.61}, {"nearest_O_Å": 2.551, "its_metals": "Zn at 1.65 Å (4 O), Zn at 1.76 Å (4 O)", "other_H_Å": 2.175, "Bader_charge_e": -0.44}]}, "end_over_the_start_eV": {"r²SCAN": -0.3, "HSE06": -0.38, "DD-PBE0": -0.37, "HISS": -0.41, "HSE06, relaxed": -0.37}, "barrier_eV": {"r²SCAN": 0.52, "HSE06": 0.58, "DD-PBE0": 0.58, "HISS": 0.68, "HSE06, relaxed": 0.57}, "barrier's_range_across_methods": {"eV": 0.16, "percent_of_their_mean": 27}, "zero-point_change_eV": -0.05, "other_saddles_that_slow_it": [{"over_r²SCAN's_highest_eV": {"r²SCAN": -0.05, "HSE06": -0.11, "DD-PBE0": -0.12, "HISS": -0.18}, "imaginary_wavenumber_cm⁻¹": 68, "zero-point_change_eV": 0.1, "prefactor_THz": {"100 °C": 0.094, "250 °C": 0.16, "400 °C": 0.2}}, {"over_r²SCAN's_highest_eV": {"r²SCAN": -0.05, "HSE06": -0.11, "DD-PBE0": -0.11, "HISS": -0.16}, "imaginary_wavenumber_cm⁻¹": 80, "zero-point_change_eV": 0.05, "prefactor_THz": {"250 °C": 1.5, "400 °C": 1.6}}], "rates": {"100 °C": {"prefactor_THz": 32.0, "log10_of_the_rate_per_second": {"r²SCAN": 4.5, "HSE06": 4.7, "DD-PBE0": 4.6, "HISS": 3.9, "HSE06, relaxed": 4.7}, "range_in_decades": 0.9, "H's_rate_over_D's": 0.6}, "250 °C": {"prefactor_THz": 17.0, "log10_of_the_rate_per_second": {"r²SCAN": 6.6, "HSE06": 6.7, "DD-PBE0": 6.7, "HISS": 6.1, "HSE06, relaxed": 6.7}, "range_in_decades": 0.6, "H's_rate_over_D's": 0.8}, "400 °C": {"prefactor_THz": 11.0, "log10_of_the_rate_per_second": {"r²SCAN": 7.7, "HSE06": 7.7, "DD-PBE0": 7.7, "HISS": 7.3, "HSE06, relaxed": 7.8}, "range_in_decades": 0.5, "H's_rate_over_D's": 0.9}}, "notes": ["Its rates, and H's over D's (in r²SCAN), count the other saddles given too, while the barrier and the prefactor beside them are those of r²SCAN's highest alone. A height over it is from single points at both saddles, as the search left them, with spin tested only at a narrow gap. Relaxed HSE06 takes HSE06's."]}, {"hop": "H₂ moves to another place", "saddles_on_the_way": 1, "H_moves_Å": [5.02, 4.74], "film's_change": {"furthest_move": "O by 0.22 Å"}, "saddle": {"its_unstable_mode_moves_most": "H", "hydrogen": [{"nearest_O_Å": 1.916, "its_metals": "In at 2.09 Å (5 O)", "other_H_Å": 0.768, "Bader_charge_e": 0.02}, {"nearest_O_Å": 1.827, "its_metals": "In at 2.09 Å (5 O), Zn at 2.18 Å (4 O), Zn at 2.21 Å (4 O)", "other_H_Å": 0.768, "Bader_charge_e": -0.03}], "imaginary_wavenumber_cm⁻¹": 226}, "end": {"hydrogen_is": "H₂", "hydrogen": [{"nearest_O_Å": 2.23, "other_H_Å": 0.748, "Bader_charge_e": -0.04}, {"nearest_O_Å": 2.054, "its_metals": "Zn at 2.18 Å (4 O)", "other_H_Å": 0.748, "Bader_charge_e": 0.02}]}, "end_over_the_start_eV": {"r²SCAN": 0.41, "HSE06": 0.41, "DD-PBE0": 0.41, "HISS": 0.42, "HSE06, relaxed": 0.41}, "barrier's_range_across_methods": {"eV": 0.07, "percent_of_their_mean": 7}, "zero-point_change_eV": 0.05, "rates": {"100 °C": {"prefactor_THz": 0.69, "log10_of_the_rate_per_second": {"r²SCAN": -3.6, "HSE06": -2.9, "DD-PBE0": -2.9, "HISS": -2.6, "HSE06, relaxed": -3.1}, "range_in_decades": 1.0, "H's_rate_over_D's": 1.0}, "250 °C": {"prefactor_THz": 0.89, "log10_of_the_rate_per_second": {"r²SCAN": 0.9, "HSE06": 1.5, "DD-PBE0": 1.4, "HISS": 1.6, "HSE06, relaxed": 1.3}, "range_in_decades": 0.7, "H's_rate_over_D's": 1.2}, "400 °C": {"prefactor_THz": 0.97, "log10_of_the_rate_per_second": {"r²SCAN": 3.4, "HSE06": 3.8, "DD-PBE0": 3.8, "HISS": 4.0, "HSE06, relaxed": 3.7}, "range_in_decades": 0.6, "H's_rate_over_D's": 1.3}}}]}], "note_on_the_runs": "A run of rough relaxations has up to four, with the time of all and the steps of the longest.", "run_times": ["rough r²SCAN relaxations of a search, in our DFT code, 2 runs (170 atoms): 460 to 547 s each on 4 vCPUs (AMD EPYC).", "rough r²SCAN relaxations of a search, in our DFT code, 7 runs (170 atoms): 68 to 368 s each on 8 vCPUs (AMD EPYC).", "rough r²SCAN bands, with their saddles and descents, in our DFT code, 33 runs (170 atoms): 119 to 2,691 s each on 8 vCPUs (AMD EPYC, Intel Xeon).", "r²SCAN saddle search and single point, in our DFT code, 4 runs (170 atoms): 249 to 759 s each on 8 vCPUs (AMD EPYC).", "single points in HSE06, DD-PBE0, HISS, with the search for lower states, in our DFT code, 6 runs (170 atoms): 38 to 49 s each on one H200.", "HSE06 saddle search and single point, in our DFT code, 3 runs (170 atoms): 27 to 35 s each on one H200.", "r²SCAN relaxation and single point, in our DFT code, 3 runs (170 atoms): 245 to 275 s each on 8 vCPUs (AMD EPYC).", "HSE06 relaxation and single point, in our DFT code, 3 runs (170 atoms): 21 to 24 s each on one H200.", "the whole cell's rough r²SCAN force constants, by finite differences, in our DFT code, 4 runs (170 atoms): 181 to 216 s each on one H200.", "single point with r²SCAN, then the RPA, in our DFT code, 2 runs (170 atoms): 93 to 95 s each on one H200.", "the whole cell's rough r²SCAN force constants, by finite differences, in our DFT code, 2 runs (170 atoms): 194 to 205 s each on one H100.", "single points in r²SCAN, HSE06, DD-PBE0, HISS, with the search for lower states, in our DFT code, 3 runs (170 atoms): 42 to 48 s each on one H100."]}